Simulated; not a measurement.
{"material": "P4₂/nmc HfO₂(001) on R-3m Sr₃V₂O₈(01-12)", "family": "junctions of semiconductors and insulators", "design": {"substrate": "Sr3V2O8", "film": "HfO2 P4_2/nmc", "fit": 1}, "method": "One abrupt interface between two stoichiometric slabs in vacuum, at 0 K, with the film strained to the substrate. Indices are on the axes of each space group's standard setting. Each crystal was relaxed beforehand in r²SCAN+rVV10 in VASP. The learned potential PET-MAD ranked its faces and endings, and with D3 chose the arrangement, and but for magnetic metals and some other magnets set the film's thinning and inner displacements and each slab's far face, which DFT holds as they are. r²SCAN+rVV10 in our DFT code (PAW, 480 eV, dipole correction) relaxed up to 6 Å on each side of the interface, and the same atoms of each slab alone, for up to three pairs of endings. The values are those of the pair with the highest work of separation less the cost of its two cuts, which is the potential's less what the bare slabs gain in DFT. Band edges are those of the unstrained bulk crystals in HSE06, plus any spin–orbit shift from r²SCAN in VASP, lined up by the atoms' potentials in each slab's middle, and followed to the interface along any field there.", "check_against_measurements": {"summary": "The valence offsets were compared with published measurements on 103 pairs, whatever face was measured, and the conduction offsets on 40, many of them derived from measured gaps. They were 0.91 and 0.93 eV off (root mean square). Half of the valence offsets were within 0.38 eV, but 19 missed by over 1 eV, and the worst by 3.9 eV. Sorted afterwards, those with a face that is said to be made neutral by a partly filled plane, or with a warning of a field, did no better than predicting no change, and those with a gap of over 6 eV were about 1.2 eV off. The work and the dipole are unchecked. About a fifth of the library was added after this comparison: most of its magnets, ordered alloys and semimetals, every crystal of over 24 atoms, and those with Pr, Nd or a noble gas.", "properties": {"valence offset": {"bar": "missed, with a mean error in a change of 0.92 eV, against a bar of 0.35 and 1.76 for predicting no change", "least_change_taken_as_resolved": "0.95 eV"}, "conduction offset": {"bar": "missed, with a mean error in a change of 0.70 eV, against a bar of 0.35 and 1.42 for predicting no change", "least_change_taken_as_resolved": "0.95 eV"}}}, "known_limit": "Our DFT code often warns that a k-mesh, which is shifted off Γ, lacks the crystal's symmetry. For 107 bulk crystals with that warning, the HSE06 gaps were within 0.1 eV of VASP's. Its effect on the slabs is untested.", "warnings": ["Nothing tests how far the two crystals would react in time, or whether this interface could be grown. Other faces, endings or oxygen contents can give very different values."], "caution": "Some of these results are doubtful; see the notes after them.", "substrate": {"formula": "Sr3V2O8", "space_group": "R-3m", "lattice_lengths_A": [5.579, 5.579, 20.135], "face": "(01-12)", "cells_in_the_ending": 1, "outer_planes_before_relaxing": "SrO, O at 0.5 Å, V at 1.2 Å, SrO₂ at 1.9 Å", "on_the_relaxed_bare_face": "each element's outermost atom lies at a depth of 0.0 Å for O, 0.6 Å for Sr and 1.2 Å for V", "hse06_gap_eV": 5.23, "r2scan_rvv10_gap_without_spin_orbit_coupling_eV": 4.06, "spin_orbit_coupling_included": true, "bare_ionisation_energy_eV": 7.2, "bare_electron_affinity_eV": 1.97}, "film": {"formula": "HfO2", "space_group": "P4_2/nmc", "lattice_lengths_A": [3.564, 3.564, 5.152], "face": "(001)", "cells_in_the_ending": 1, "outer_planes_before_relaxing": "O, Hf at 1.0 Å, O at 2.1 Å, O at 2.6 Å", "on_the_relaxed_bare_face": "each element's outermost atom lies at a depth of 0.0 Å for O and 0.8 Å for Hf", "note": "The lattice lengths are the unstrained crystal's, and the bare levels the strained film's.", "hse06_gap_eV": 6.3, "r2scan_rvv10_gap_without_spin_orbit_coupling_eV": 5.16, "spin_orbit_coupling_included": true, "bare_ionisation_energy_eV": 8.67, "bare_electron_affinity_eV": 2.37}, "fit": "6 cells of HfO₂(001) on 2 of Sr₃V₂O₈(01-12), with [100] along [01-1-1], in 83.1 Å² and 256 atoms; the film is strained by +4.4% and +4.3% in the plane and −1.6% along its normal", "values": {"valence_offset_eV": 0.41, "conduction_offset_eV": 1.48, "work_of_separation_J_per_m2": 0.95, "shortest_distance_across_A": 2.18, "interface_dipole_eV": 1.88, "alignment": "staggered (type II), with the lower conduction edge in Sr₃V₂O₈ and the higher valence edge in HfO₂"}, "standard_errors": {}, "definitions": {"valence_offset_eV": "The film's valence edge less the substrate's.", "conduction_offset_eV": "The film's conduction edge less the substrate's.", "work_of_separation_J_per_m2": "The energy to part the interface into two relaxed slabs, with the film still strained.", "shortest_distance_across_A": "The shortest distance between an atom of the substrate and one of the film.", "interface_dipole_eV": "How far joining raises the film's levels against the substrate's, from where a common vacuum level puts them."}, "search": ["the learned potential PET-MAD, with D3's dispersion, relaxed 32 placings, and has a work of separation of 1.00 J/m² for this one", "Sr₃V₂O₈ ends, before relaxing and in one cell of its face, in SrO, O at 0.5 Å, V at 1.2 Å, SrO₂ at 1.9 Å", "HfO₂ ends, before relaxing and in one cell of its face, in O, Hf at 1.0 Å, O at 2.1 Å, O at 2.6 Å"], "other_endings": [], "bonding": "shortest distance across 2.18 Å (Hf–O, the film's atom first); contacts within 1.17 times their covalent radii and 0.7 Å of both atoms' shortest: Hf–O 4.8 per nm² at 2.18–2.30 Å, O–V 2.4 per nm² at 2.26–2.30 Å, O–Sr 6.0 per nm² at 2.48–3.03 Å, Hf–Sr 1.2 per nm² at 3.12 Å", "structure": {"cell_A": [[0.0, 7.445, 0.0], [-11.157, 0.0, 0.0], [0.0, 0.0, 53.76]], "symbols": "O Sr O V O O Sr O O V O Sr O O Sr O V O O Sr O O V O Sr O O Sr O V O O Sr O O V O Sr O O Sr O V O O Sr O O V O Sr O O Sr O V O O Sr O O V O Sr O O Sr O V O O Sr O O V O Sr O O Sr O V O O Sr O O V O Sr O O Sr O V O O Sr O O V O Sr O O Sr O V O O Sr O O V O Sr O O Sr O V O O Sr O O V O Sr O O Hf O O Hf O O Hf O O Hf O O Hf O O Hf O O Hf O O Hf O O Hf O O Hf O O Hf O O Hf O O Hf O O Hf O O Hf O O Hf O O Hf O O Hf O O Hf O O Hf O O Hf O O Hf O O Hf O O Hf O O Hf O O Hf O O Hf O O Hf O O Hf O O Hf O O Hf O O Hf O O Hf O O Hf O O Hf O O Hf O O Hf O O Hf O O Hf O O Hf O O Hf O O Hf O", "substrate_atoms": 130, "positions_from_the_learned_potential_A": [[-3.22, 3.59, 6.69], [-11.07, 2.87, 7.34], [-3.41, 6.24, 7.46], [-2.91, 4.71, 7.92], [-1.28, 1.29, 8.74], [-4.18, 1.45, 8.86], [-10.91, 6.61, 9.05], [-4.02, 4.33, 9.21], [-1.24, 4.61, 8.47], [-2.71, 1.16, 9.67], [-2.84, 7.09, 10.45], [-5.55, 2.87, 10.69], [-2.59, 2.36, 10.89], [-5.64, 5.38, 11.23], [-2.77, 4.88, 11.48], [-11.12, 0.68, 11.71], [-0.0, 6.6, 12.43], [-4.18, 3.37, 13.09], [-1.4, 3.37, 13.09], [-2.79, 1.17, 13.25], [-1.4, 6.42, 13.41], [-4.18, 6.42, 13.41], [-0.0, 3.19, 14.07], [-0.0, 1.66, 14.81], [-2.79, 4.95, 15.01], [-0.0, 4.41, 15.27], [-2.79, 0.02, 15.59], [-0.0, 6.93, 15.85], [-2.79, 2.78, 16.05], [-2.79, 1.25, 16.79], [-1.39, 5.46, 17.45], [-4.18, 5.46, 17.45], [-0.0, 3.26, 17.61], [-4.18, 1.07, 17.77], [-1.39, 1.07, 17.77], [-2.79, 5.28, 18.43], [-2.79, 3.75, 19.16], [-5.58, 7.04, 19.37], [-2.79, 6.5, 19.63], [-5.58, 2.11, 19.95], [-2.79, 1.58, 20.2], [-0.0, 4.87, 20.41], [-0.0, 3.34, 21.15], [-4.18, 0.1, 21.8], [-1.4, 0.1, 21.8], [-2.79, 5.35, 21.96], [-1.4, 3.16, 22.12], [-4.18, 3.16, 22.12], [-0.0, 7.37, 22.78], [-0.0, 5.83, 23.49], [-2.82, 1.62, 23.79], [-0.01, 1.16, 24.01], [-2.76, 4.1, 24.26], [-11.15, 3.66, 24.41], [-2.5, 6.85, 24.72], [-2.72, 5.33, 25.46], [-1.55, 1.7, 26.74], [-4.12, 2.18, 26.31], [-5.57, 0.03, 26.38], [-4.23, 5.33, 26.23], [-1.32, 5.0, 26.37], [-3.03, 1.9, 27.62], [-3.91, 0.54, 28.39], [-5.58, 3.95, 27.72], [-3.12, 3.44, 28.42], [-8.8, 3.59, 6.69], [-5.49, 2.87, 7.34], [-8.99, 6.24, 7.46], [-8.49, 4.71, 7.92], [-6.86, 1.29, 8.74], [-9.76, 1.45, 8.86], [-5.33, 6.61, 9.05], [-9.6, 4.33, 9.21], [-6.82, 4.61, 8.47], [-8.29, 1.16, 9.67], [-8.42, 7.09, 10.45], [-11.13, 2.87, 10.69], [-8.17, 2.36, 10.89], [-0.07, 5.38, 11.23], [-8.35, 4.88, 11.48], [-5.54, 0.68, 11.71], [-5.58, 6.6, 12.43], [-9.76, 3.37, 13.09], [-6.97, 3.37, 13.09], [-8.37, 1.17, 13.25], [-6.97, 6.42, 13.41], [-9.76, 6.42, 13.41], [-5.58, 3.19, 14.07], [-5.58, 1.66, 14.81], [-8.37, 4.95, 15.01], [-5.58, 4.41, 15.27], [-8.37, 0.02, 15.59], [-5.58, 6.93, 15.85], [-8.37, 2.78, 16.05], [-8.37, 1.25, 16.79], [-6.97, 5.46, 17.45], [-9.76, 5.46, 17.45], [-5.58, 3.26, 17.61], [-9.76, 1.07, 17.77], [-6.97, 1.07, 17.77], [-8.37, 5.28, 18.43], [-8.37, 3.75, 19.16], [-11.16, 7.04, 19.37], [-8.37, 6.5, 19.63], [-11.16, 2.11, 19.95], [-8.37, 1.58, 20.2], [-5.58, 4.87, 20.41], [-5.58, 3.34, 21.15], [-9.76, 0.1, 21.8], [-6.97, 0.1, 21.8], [-8.37, 5.35, 21.96], [-6.97, 3.16, 22.12], [-9.76, 3.16, 22.12], [-5.58, 7.37, 22.78], [-5.58, 5.81, 23.41], [-8.33, 1.63, 23.79], [-5.58, 1.11, 24.04], [-8.4, 4.11, 24.26], [-5.58, 3.68, 24.49], [-8.65, 6.86, 24.72], [-8.44, 5.34, 25.46], [-7.05, 2.21, 26.27], [-9.62, 1.7, 26.72], [-0.0, 7.19, 26.11], [-9.84, 5.0, 26.37], [-6.93, 5.33, 26.22], [-8.13, 1.92, 27.59], [-7.22, 0.57, 28.33], [-0.0, 3.42, 27.81], [-8.07, 3.44, 28.42], [-7.43, 7.38, 47.07], [-5.52, 7.38, 46.25], [-5.79, 5.52, 45.48], [-8.23, 7.39, 44.35], [-8.49, 5.5, 43.54], [-6.61, 5.77, 42.68], [-8.48, 0.62, 41.74], [-6.62, 0.97, 40.83], [-6.62, 6.55, 39.84], [-8.48, 0.97, 39.29], [-8.48, 6.55, 38.29], [-6.62, 6.55, 37.3], [-8.48, 0.97, 36.75], [-6.62, 0.97, 35.76], [-6.21, 6.55, 34.82], [-7.67, 0.93, 33.9], [-7.38, 6.53, 33.01], [-5.62, 5.88, 32.27], [-7.31, 0.18, 31.11], [-5.62, 0.41, 29.91], [-5.6, 5.77, 29.46], [-3.71, 7.38, 47.07], [-1.8, 7.38, 46.25], [-2.07, 5.52, 45.48], [-4.51, 7.39, 44.35], [-4.78, 5.5, 43.54], [-2.89, 5.77, 42.68], [-4.76, 0.62, 41.74], [-2.9, 0.97, 40.83], [-2.9, 6.55, 39.84], [-4.76, 0.97, 39.29], [-4.76, 6.55, 38.29], [-2.9, 6.55, 37.3], [-4.76, 0.97, 36.75], [-2.9, 0.97, 35.76], [-2.57, 6.56, 34.84], [-4.05, 0.96, 33.92], [-3.82, 6.55, 33.06], [-1.98, 6.42, 32.25], [-3.94, 0.23, 31.14], [-2.01, 7.33, 30.35], [-1.77, 5.55, 29.56], [-11.15, 7.38, 47.07], [-9.24, 7.38, 46.25], [-9.51, 5.52, 45.48], [-0.79, 7.39, 44.35], [-1.06, 5.5, 43.54], [-10.33, 5.77, 42.68], [-1.04, 0.62, 41.74], [-10.34, 0.97, 40.83], [-10.34, 6.55, 39.84], [-1.04, 0.97, 39.29], [-1.04, 6.55, 38.29], [-10.34, 6.55, 37.3], [-1.04, 0.97, 36.75], [-10.34, 0.97, 35.76], [-10.09, 6.55, 34.86], [-0.28, 0.99, 33.88], [-0.04, 6.6, 33.02], [-9.31, 6.44, 32.28], [-0.06, 0.08, 31.09], [-9.28, 7.32, 30.37], [-9.47, 5.54, 29.55], [-7.43, 3.66, 47.07], [-5.52, 3.66, 46.25], [-5.79, 1.8, 45.48], [-8.23, 3.67, 44.35], [-8.49, 1.78, 43.54], [-6.61, 2.05, 42.68], [-8.48, 4.34, 41.74], [-6.62, 4.69, 40.83], [-6.62, 2.83, 39.84], [-8.48, 4.69, 39.29], [-8.48, 2.83, 38.29], [-6.62, 2.83, 37.3], [-8.48, 4.69, 36.75], [-6.62, 4.69, 35.76], [-6.34, 2.84, 34.9], [-7.81, 4.72, 34.01], [-7.51, 2.88, 33.15], [-5.65, 2.8, 32.42], [-7.59, 4.19, 31.38], [-5.62, 4.26, 30.82], [-5.61, 2.51, 29.75], [-3.71, 3.66, 47.07], [-1.8, 3.66, 46.25], [-2.07, 1.8, 45.48], [-4.51, 3.67, 44.35], [-4.78, 1.78, 43.54], [-2.89, 2.05, 42.68], [-4.76, 4.34, 41.74], [-2.9, 4.69, 40.83], [-2.9, 2.83, 39.84], [-4.76, 4.69, 39.29], [-4.76, 2.83, 38.29], [-2.9, 2.83, 37.3], [-4.76, 4.69, 36.75], [-2.9, 4.69, 35.76], [-2.52, 2.81, 34.84], [-3.97, 4.66, 33.99], [-3.7, 2.84, 33.1], [-1.92, 2.53, 32.16], [-3.66, 4.14, 31.35], [-2.03, 3.64, 30.29], [-1.69, 1.73, 29.46], [-11.15, 3.66, 47.07], [-9.24, 3.66, 46.25], [-9.51, 1.8, 45.48], [-0.79, 3.67, 44.35], [-1.06, 1.78, 43.54], [-10.33, 2.05, 42.68], [-1.04, 4.34, 41.74], [-10.34, 4.69, 40.83], [-10.34, 2.83, 39.84], [-1.04, 4.69, 39.29], [-1.04, 2.83, 38.29], [-10.34, 2.83, 37.3], [-1.04, 4.69, 36.75], [-10.34, 4.69, 35.76], [-9.97, 2.83, 34.8], [-0.24, 4.65, 33.79], [-11.15, 2.82, 32.93], [-9.31, 2.51, 32.14], [-0.02, 3.72, 30.86], [-9.18, 3.62, 30.28], [-9.5, 1.71, 29.46]], "relaxed_positions_A": [[-3.22, 3.59, 6.69], [-11.07, 2.87, 7.34], [-3.41, 6.24, 7.46], [-2.91, 4.71, 7.92], [-1.28, 1.29, 8.74], [-4.18, 1.45, 8.86], [-10.91, 6.61, 9.05], [-4.02, 4.33, 9.21], [-1.24, 4.61, 8.47], [-2.71, 1.16, 9.67], [-2.84, 7.09, 10.45], [-5.55, 2.87, 10.69], [-2.59, 2.36, 10.89], [-5.64, 5.38, 11.23], [-2.77, 4.88, 11.48], [-11.12, 0.68, 11.71], [0.0, 6.6, 12.43], [-4.18, 3.37, 13.09], [-1.4, 3.37, 13.09], [-2.79, 1.17, 13.25], [-1.4, 6.42, 13.41], [-4.18, 6.42, 13.41], [0.0, 3.19, 14.07], [0.0, 1.66, 14.81], [-2.79, 4.95, 15.01], [0.0, 4.41, 15.27], [-2.79, 0.02, 15.59], [0.0, 6.93, 15.85], [-2.79, 2.78, 16.05], [-2.79, 1.25, 16.79], [-1.39, 5.46, 17.45], [-4.18, 5.46, 17.45], [0.0, 3.26, 17.61], [-4.18, 1.07, 17.77], [-1.39, 1.07, 17.77], [-2.79, 5.28, 18.43], [-2.79, 3.75, 19.16], [-5.58, 7.04, 19.37], [-2.79, 6.5, 19.63], [-5.58, 2.11, 19.95], [-2.79, 1.58, 20.2], [0.0, 4.87, 20.41], [0.0, 3.34, 21.15], [-4.18, 0.1, 21.8], [-1.4, 0.1, 21.8], [-2.79, 5.35, 21.96], [-1.4, 3.16, 22.12], [-4.18, 3.16, 22.12], [0.0, 7.37, 22.78], [-0.0, 5.83, 23.47], [-2.83, 1.62, 23.83], [-0.0, 1.15, 24.02], [-2.76, 4.1, 24.26], [-11.15, 3.67, 24.42], [-2.5, 6.84, 24.71], [-2.72, 5.33, 25.46], [-1.55, 1.69, 26.72], [-4.12, 2.2, 26.29], [-5.58, 0.03, 26.39], [-4.24, 5.33, 26.22], [-1.32, 4.99, 26.37], [-3.03, 1.91, 27.61], [-3.94, 0.57, 28.36], [-5.58, 3.96, 27.73], [-3.11, 3.45, 28.4], [-8.8, 3.59, 6.69], [-5.49, 2.87, 7.34], [-8.99, 6.24, 7.46], [-8.49, 4.71, 7.92], [-6.86, 1.29, 8.74], [-9.76, 1.45, 8.86], [-5.33, 6.61, 9.05], [-9.6, 4.33, 9.21], [-6.82, 4.61, 8.47], [-8.29, 1.16, 9.67], [-8.42, 7.09, 10.45], [-11.13, 2.87, 10.69], [-8.17, 2.36, 10.89], [-0.07, 5.38, 11.23], [-8.35, 4.88, 11.48], [-5.54, 0.68, 11.71], [-5.58, 6.6, 12.43], [-9.76, 3.37, 13.09], [-6.97, 3.37, 13.09], [-8.37, 1.17, 13.25], [-6.97, 6.42, 13.41], [-9.76, 6.42, 13.41], [-5.58, 3.19, 14.07], [-5.58, 1.66, 14.81], [-8.37, 4.95, 15.01], [-5.58, 4.41, 15.27], [-8.37, 0.02, 15.59], [-5.58, 6.93, 15.85], [-8.37, 2.78, 16.05], [-8.37, 1.25, 16.79], [-6.97, 5.46, 17.45], [-9.76, 5.46, 17.45], [-5.58, 3.26, 17.61], [-9.76, 1.07, 17.77], [-6.97, 1.07, 17.77], [-8.37, 5.28, 18.43], [-8.37, 3.75, 19.16], [-11.16, 7.04, 19.37], [-8.37, 6.5, 19.63], [-11.16, 2.11, 19.95], [-8.37, 1.58, 20.2], [-5.58, 4.87, 20.41], [-5.58, 3.34, 21.15], [-9.76, 0.1, 21.8], [-6.97, 0.1, 21.8], [-8.37, 5.35, 21.96], [-6.97, 3.16, 22.12], [-9.76, 3.16, 22.12], [-5.58, 7.37, 22.78], [-5.58, 5.81, 23.41], [-8.33, 1.63, 23.83], [-5.58, 1.1, 24.04], [-8.4, 4.11, 24.25], [-5.58, 3.68, 24.5], [-8.66, 6.85, 24.71], [-8.44, 5.33, 25.46], [-7.06, 2.22, 26.26], [-9.62, 1.7, 26.7], [-0.0, 7.19, 26.12], [-9.85, 4.99, 26.36], [-6.93, 5.33, 26.22], [-8.14, 1.92, 27.59], [-7.21, 0.59, 28.31], [-0.01, 3.37, 27.83], [-8.08, 3.45, 28.4], [-7.42, 7.39, 47.05], [-5.5, 7.39, 46.24], [-5.78, 5.53, 45.46], [-8.22, 7.4, 44.34], [-8.48, 5.51, 43.53], [-6.59, 5.78, 42.67], [-8.47, 0.62, 41.73], [-6.61, 0.98, 40.82], [-6.61, 6.56, 39.82], [-8.46, 0.97, 39.27], [-8.47, 6.56, 38.28], [-6.61, 6.56, 37.29], [-8.47, 0.98, 36.74], [-6.61, 0.98, 35.75], [-6.19, 6.56, 34.8], [-7.67, 0.94, 33.9], [-7.38, 6.54, 33.02], [-5.61, 5.9, 32.27], [-7.3, 0.2, 31.11], [-5.62, 0.43, 29.93], [-5.6, 5.78, 29.46], [-3.7, 7.39, 47.05], [-1.78, 7.39, 46.24], [-2.06, 5.53, 45.46], [-4.5, 7.4, 44.34], [-4.76, 5.51, 43.53], [-2.88, 5.78, 42.67], [-4.75, 0.62, 41.73], [-2.89, 0.98, 40.82], [-2.89, 6.56, 39.82], [-4.75, 0.97, 39.27], [-4.75, 6.56, 38.28], [-2.89, 6.56, 37.29], [-4.75, 0.98, 36.74], [-2.89, 0.98, 35.75], [-2.56, 6.57, 34.83], [-4.05, 0.97, 33.92], [-3.82, 6.57, 33.07], [-1.98, 6.43, 32.26], [-3.94, 0.25, 31.15], [-2.0, 7.34, 30.37], [-1.78, 5.57, 29.56], [-11.14, 7.39, 47.05], [-9.22, 7.39, 46.24], [-9.5, 5.53, 45.46], [-0.78, 7.4, 44.34], [-1.04, 5.51, 43.53], [-10.31, 5.78, 42.67], [-1.03, 0.62, 41.73], [-10.33, 0.98, 40.82], [-10.33, 6.56, 39.82], [-1.03, 0.97, 39.27], [-1.03, 6.56, 38.28], [-10.33, 6.56, 37.29], [-1.03, 0.98, 36.74], [-10.33, 0.98, 35.75], [-10.08, 6.56, 34.85], [-0.28, 1.0, 33.88], [-0.04, 6.61, 33.03], [-9.3, 6.45, 32.28], [-0.06, 0.1, 31.09], [-9.28, 7.34, 30.39], [-9.45, 5.57, 29.56], [-7.42, 3.67, 47.05], [-5.5, 3.67, 46.24], [-5.78, 1.81, 45.46], [-8.22, 3.68, 44.34], [-8.48, 1.78, 43.53], [-6.59, 2.06, 42.67], [-8.47, 4.35, 41.73], [-6.61, 4.7, 40.82], [-6.61, 2.84, 39.82], [-8.46, 4.7, 39.27], [-8.47, 2.83, 38.28], [-6.61, 2.84, 37.29], [-8.47, 4.7, 36.74], [-6.61, 4.7, 35.75], [-6.34, 2.85, 34.89], [-7.81, 4.73, 34.01], [-7.52, 2.89, 33.15], [-5.65, 2.81, 32.42], [-7.59, 4.2, 31.38], [-5.62, 4.28, 30.83], [-5.62, 2.52, 29.75], [-3.7, 3.67, 47.05], [-1.78, 3.67, 46.24], [-2.06, 1.81, 45.46], [-4.5, 3.68, 44.34], [-4.76, 1.78, 43.53], [-2.88, 2.06, 42.67], [-4.75, 4.35, 41.73], [-2.89, 4.7, 40.82], [-2.89, 2.84, 39.82], [-4.75, 4.7, 39.27], [-4.75, 2.83, 38.28], [-2.89, 2.84, 37.29], [-4.75, 4.7, 36.74], [-2.89, 4.7, 35.75], [-2.5, 2.82, 34.83], [-3.97, 4.67, 33.99], [-3.69, 2.85, 33.1], [-1.91, 2.53, 32.14], [-3.66, 4.15, 31.36], [-2.03, 3.64, 30.29], [-1.71, 1.73, 29.44], [-11.14, 3.67, 47.05], [-9.22, 3.67, 46.24], [-9.5, 1.81, 45.46], [-0.78, 3.68, 44.34], [-1.04, 1.78, 43.53], [-10.31, 2.06, 42.67], [-1.03, 4.35, 41.73], [-10.33, 4.7, 40.82], [-10.33, 2.84, 39.82], [-1.03, 4.7, 39.27], [-1.03, 2.83, 38.28], [-10.33, 2.84, 37.29], [-1.03, 4.7, 36.74], [-10.33, 4.7, 35.75], [-9.95, 2.83, 34.78], [-0.24, 4.66, 33.78], [-11.15, 2.82, 32.93], [-9.31, 2.51, 32.13], [-0.02, 3.73, 30.84], [-9.17, 3.64, 30.29], [-9.5, 1.72, 29.43]], "largest_force_eV_per_A": 0.057}, "notes_on_the_results": {"warnings": ["In the slab of HfO₂, the elements' potentials have shifted from the bulk's by amounts that differ by 0.35 eV, and their mean places its edges.", "The joined cell has rearranged, moving an atom of O in Sr₃V₂O₈ by 1.3 Å and an atom of O in HfO₂ by 1.6 Å, and another search could end elsewhere.", "Alone, the slab of HfO₂ has rearranged, moving an atom of Hf by 1.6 Å, much as in the joined cell. Its bare levels are that slab's, and the work is measured against it.", "In the joined cell, through much of the slab of HfO₂, some distances between neighbours have changed by about 0.5 Å beyond any strain, so it may no longer have the structure that is named."]}, "run_times": ["structure search with the learned potential PET-MAD and D3 (256 atoms): 659 s on 16 vCPUs (AMD EPYC).", "r²SCAN+rVV10 potentials and edges of a bulk crystal in our DFT code, 2 runs (6 to 13 atoms): 4 to 11 s each on 16 vCPUs (AMD EPYC).", "HSE06 band edges of a bulk crystal in our DFT code, 2 runs (6 to 13 atoms): 7 to 22 s each on 16 vCPUs (AMD EPYC).", "r²SCAN+rVV10 relaxation of a slab in our DFT code, 3 runs (126 to 256 atoms): 83 to 580 s each on 16 vCPUs (AMD EPYC, Intel Xeon).", "r²SCAN+rVV10 single point of a slab in our DFT code, 3 runs (126 to 256 atoms): 83 to 405 s each on 16 vCPUs (AMD EPYC)."]}